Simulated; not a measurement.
{"series": "Ordered monolayers: R = phenyl; bare anatase TiO₂(101); 2.58 molecules per nm²", "what_changes": "the head", "about": "These values are gathered from the members' own records, and the series may have further members that aren't given here. A pair of members is compared in the methods that have both. The methods disagree on it if two put it in opposite orders, each by more than any stated margin, and it's otherwise too close to tell if one is within that margin. Signs are counted likewise. A percentage is null where the mean size is within the margin. Agreement between methods doesn't show that they're right.", "quantities": [{"quantity": "the energy of the equation, per molecule, in eV", "methods_and_checks": ["Plane-wave PAW DFT in VASP 6.6.1, at 0 K with no vibrations. rev-vdW-DF2 relaxed the structures, and r²SCAN+rVV10, optB88-vdW and BEEF-vdW are single points on those. These calculations missed our marks against measured monolayers, as their changes of work function are off by 69 to 87%, mostly too negative, and their energies are unchecked. A second, harder search of 55 random layers found a packing over 0.1 eV lower for 3 of them, by up to 0.3 eV (16%). It moved their changes of work function, which depend strongly on the packing, by about 0.14 eV (12%) on average, and by up to 1.6 eV."], "members": [{"member": "R–COOH → RCOO* + H*", "rev-vdW-DF2": -1.51, "r²SCAN+rVV10": -1.75, "optB88-vdW": -1.76, "BEEF-vdW": -1.09}, {"member": "R–NH₂ → RNH₂*", "rev-vdW-DF2": -1.38, "r²SCAN+rVV10": -1.53, "optB88-vdW": -1.61, "BEEF-vdW": -1.07}, {"member": "R–OH → RO* + H*", "rev-vdW-DF2": -1.24, "r²SCAN+rVV10": -1.4, "optB88-vdW": -1.45, "BEEF-vdW": -0.93}, {"member": "R–SH → RS* + H*", "note": "Protons moved as it relaxed. In each cell the molecules have given none to the face, where by the equation they give 1. The values are of the relaxed structure.", "rev-vdW-DF2": -1.21, "r²SCAN+rVV10": -1.36, "optB88-vdW": -1.44, "BEEF-vdW": -0.79}, {"member": "R–SO₃H → RSO₃* + H*", "rev-vdW-DF2": -1.97, "r²SCAN+rVV10": -2.25, "optB88-vdW": -2.23, "BEEF-vdW": -1.51}], "agreement": {"margin": 0.1, "all methods": {"on_each_member's_sign": {"agree": 5, "disagree": 0}, "on_each_pair's_order": {"agree": 8, "disagree": 0, "too_close_to_tell": 2}}, "r²SCAN+rVV10 against rev-vdW-DF2": {"on_each_member's_sign": {"agree": 5, "disagree": 0}, "on_each_pair's_order": {"agree": 9, "disagree": 0, "too_close_to_tell": 1}, "mean_difference": -0.196, "mean_absolute_difference_as_percent_of_the_mean_size": 13.4, "mean_absolute_difference_in_changes_between_members_as_percent_of_their_mean_size": 19.6}, "optB88-vdW against rev-vdW-DF2": {"on_each_member's_sign": {"agree": 5, "disagree": 0}, "on_each_pair's_order": {"agree": 9, "disagree": 0, "too_close_to_tell": 1}, "mean_difference": -0.236, "mean_absolute_difference_as_percent_of_the_mean_size": 16.1, "mean_absolute_difference_in_changes_between_members_as_percent_of_their_mean_size": 6.7}, "BEEF-vdW against rev-vdW-DF2": {"on_each_member's_sign": {"agree": 5, "disagree": 0}, "on_each_pair's_order": {"agree": 8, "disagree": 0, "too_close_to_tell": 2}, "mean_difference": 0.384, "mean_absolute_difference_as_percent_of_the_mean_size": 26.3, "mean_absolute_difference_in_changes_between_members_as_percent_of_their_mean_size": 22.9}}}, {"quantity": "the change of work function, in eV", "methods_and_checks": ["Plane-wave PAW DFT in VASP 6.6.1, at 0 K with no vibrations. rev-vdW-DF2 relaxed the structures, and r²SCAN+rVV10, optB88-vdW and BEEF-vdW are single points on those. These calculations missed our marks against measured monolayers, as their changes of work function are off by 69 to 87%, mostly too negative, and their energies are unchecked. A second, harder search of 55 random layers found a packing over 0.1 eV lower for 3 of them, by up to 0.3 eV (16%). It moved their changes of work function, which depend strongly on the packing, by about 0.14 eV (12%) on average, and by up to 1.6 eV."], "members": [{"member": "R–COOH → RCOO* + H*", "rev-vdW-DF2": -1.47, "r²SCAN+rVV10": -1.47, "optB88-vdW": -1.48, "BEEF-vdW": -1.4}, {"member": "R–NH₂ → RNH₂*", "rev-vdW-DF2": -1.48, "r²SCAN+rVV10": -1.5, "optB88-vdW": -1.49, "BEEF-vdW": -1.46}, {"member": "R–OH → RO* + H*", "rev-vdW-DF2": -0.98, "r²SCAN+rVV10": -0.91, "optB88-vdW": -0.99, "BEEF-vdW": -0.91}, {"member": "R–SH → RS* + H*", "note": "Protons moved as it relaxed. In each cell the molecules have given none to the face, where by the equation they give 1. The values are of the relaxed structure.", "rev-vdW-DF2": -1.09, "r²SCAN+rVV10": -1.1, "optB88-vdW": -1.1, "BEEF-vdW": -1.08}, {"member": "R–SO₃H → RSO₃* + H*", "rev-vdW-DF2": -1.49, "r²SCAN+rVV10": -1.48, "optB88-vdW": -1.5, "BEEF-vdW": -1.4}], "agreement": {"margin": 0.3, "all methods": {"on_each_member's_sign": {"agree": 5, "disagree": 0}, "on_each_pair's_order": {"agree": 6, "disagree": 0, "too_close_to_tell": 4}}, "r²SCAN+rVV10 against rev-vdW-DF2": {"on_each_member's_sign": {"agree": 5, "disagree": 0}, "on_each_pair's_order": {"agree": 6, "disagree": 0, "too_close_to_tell": 4}, "mean_difference": 0.01, "mean_absolute_difference_as_percent_of_the_mean_size": 1.7, "mean_absolute_difference_in_changes_between_members_as_percent_of_their_mean_size": null}, "optB88-vdW against rev-vdW-DF2": {"on_each_member's_sign": {"agree": 5, "disagree": 0}, "on_each_pair's_order": {"agree": 6, "disagree": 0, "too_close_to_tell": 4}, "mean_difference": -0.01, "mean_absolute_difference_as_percent_of_the_mean_size": 0.8, "mean_absolute_difference_in_changes_between_members_as_percent_of_their_mean_size": null}, "BEEF-vdW against rev-vdW-DF2": {"on_each_member's_sign": {"agree": 5, "disagree": 0}, "on_each_pair's_order": {"agree": 6, "disagree": 0, "too_close_to_tell": 4}, "mean_difference": 0.052, "mean_absolute_difference_as_percent_of_the_mean_size": 4.0, "mean_absolute_difference_in_changes_between_members_as_percent_of_their_mean_size": null}}}]}